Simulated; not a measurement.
{"series": "Diffusion of Au along interfaces of Mo (bcc)", "what_changes": "the liner or cap", "about": "These values are gathered from the members' own records, and the series may have further members that aren't given here. A pair of members is compared in the methods that have both. The methods disagree on it if two put it in opposite orders, each by more than any stated margin, and it's otherwise too close to tell if one is within that margin. Signs are counted likewise. A percentage is null where the mean size is within the margin. Agreement between methods doesn't show that they're right.", "quantities": [{"quantity": "activation energy in the easiest direction, in eV", "methods_and_checks": ["r²SCAN forms and saddles in the DFT code, from a learned potential's search, with the other methods as single points on those structures, scaled to their own lattices. They're at 0 K, with one defect in a small periodic cell. Each activation energy counts from the lowest state in its own cell, so an interface that binds the mover can have a higher one than the crystal and still carry more. H, B, C, N and O were made to travel only as interstitials. Guests weren't tried inside the liner or cap. This sort missed its lab check, of activation energies along wires' interfaces. Differences between liners or caps were off by 0.39 eV, or 128% of their measured size. Real liners and caps are often amorphous, and ours are crystals."], "members": [{"member": "coincidence interface of Mo(001) with TiN(001)", "note": "For Au as an interstitial, or on a site beside an interstitial Mo atom, at the interface: at its highest point in either direction the two sides have sheared by 0.4 Å, which one defect couldn't do to a wide interface, so that barrier may depend on the cell's width.", "r²SCAN": 3.55, "PBEsol": 3.52, "RPBE": 3.18}, {"member": "coincidence interface of Mo(110) with Ti-terminated TiN(111)", "r²SCAN": 3.83, "PBEsol": 3.66, "RPBE": 3.39}, {"member": "coincidence interface of Mo(110) with β-Si3N4(0001)", "r²SCAN": 4.07, "PBEsol": 4.24, "RPBE": 3.61}], "agreement": {"margin": 0.05, "all methods": {"on_each_member's_sign": {"agree": 3, "disagree": 0}, "on_each_pair's_order": {"agree": 3, "disagree": 0}}, "PBEsol against r²SCAN": {"on_each_member's_sign": {"agree": 3, "disagree": 0}, "on_each_pair's_order": {"agree": 3, "disagree": 0}, "mean_difference": -0.01, "mean_absolute_difference_as_percent_of_the_mean_size": 3.2, "mean_absolute_difference_in_changes_between_members_as_percent_of_their_mean_size": 65.4}, "RPBE against r²SCAN": {"on_each_member's_sign": {"agree": 3, "disagree": 0}, "on_each_pair's_order": {"agree": 3, "disagree": 0}, "mean_difference": -0.423, "mean_absolute_difference_as_percent_of_the_mean_size": 11.1, "mean_absolute_difference_in_changes_between_members_as_percent_of_their_mean_size": 17.3}}}, {"quantity": "segregation energy of the lowest state, in eV (negative where it's bound)", "methods_and_checks": ["r²SCAN forms and saddles in the DFT code, from a learned potential's search, with the other methods as single points on those structures, scaled to their own lattices. They're at 0 K, with one defect in a small periodic cell. Each activation energy counts from the lowest state in its own cell, so an interface that binds the mover can have a higher one than the crystal and still carry more. H, B, C, N and O were made to travel only as interstitials. Guests weren't tried inside the liner or cap. This sort missed its lab check, of activation energies along wires' interfaces. Differences between liners or caps were off by 0.39 eV, or 128% of their measured size. Real liners and caps are often amorphous, and ours are crystals."], "members": [{"member": "coincidence interface of Mo(001) with TiN(001)", "note": "For Au as an interstitial, or on a site beside an interstitial Mo atom, at the interface: at its highest point in either direction the two sides have sheared by 0.4 Å, which one defect couldn't do to a wide interface, so that barrier may depend on the cell's width.", "r²SCAN": -2.73, "PBEsol": -2.6, "RPBE": -2.46}, {"member": "coincidence interface of Mo(110) with Ti-terminated TiN(111)", "r²SCAN": -1.01, "PBEsol": -0.98, "RPBE": -0.94}, {"member": "coincidence interface of Mo(110) with β-Si3N4(0001)", "r²SCAN": -1.71, "PBEsol": -1.53, "RPBE": -1.51}], "agreement": {"margin": 0.05, "all methods": {"on_each_member's_sign": {"agree": 3, "disagree": 0}, "on_each_pair's_order": {"agree": 3, "disagree": 0}}, "PBEsol against r²SCAN": {"on_each_member's_sign": {"agree": 3, "disagree": 0}, "on_each_pair's_order": {"agree": 3, "disagree": 0}, "mean_difference": 0.113, "mean_absolute_difference_as_percent_of_the_mean_size": 6.2, "mean_absolute_difference_in_changes_between_members_as_percent_of_their_mean_size": 8.7}, "RPBE against r²SCAN": {"on_each_member's_sign": {"agree": 3, "disagree": 0}, "on_each_pair's_order": {"agree": 3, "disagree": 0}, "mean_difference": 0.18, "mean_absolute_difference_as_percent_of_the_mean_size": 9.9, "mean_absolute_difference_in_changes_between_members_as_percent_of_their_mean_size": 11.6}}}, {"quantity": "activation energy in the easiest direction less the perfect crystal's, in eV", "methods_and_checks": ["r²SCAN forms and saddles in the DFT code, from a learned potential's search, with the other methods as single points on those structures, scaled to their own lattices. They're at 0 K, with one defect in a small periodic cell. Each activation energy counts from the lowest state in its own cell, so an interface that binds the mover can have a higher one than the crystal and still carry more. H, B, C, N and O were made to travel only as interstitials. Guests weren't tried inside the liner or cap. This sort missed its lab check, of activation energies along wires' interfaces. Differences between liners or caps were off by 0.39 eV, or 128% of their measured size. Real liners and caps are often amorphous, and ours are crystals."], "members": [{"member": "coincidence interface of Mo(001) with TiN(001)", "note": "For Au as an interstitial, or on a site beside an interstitial Mo atom, at the interface: at its highest point in either direction the two sides have sheared by 0.4 Å, which one defect couldn't do to a wide interface, so that barrier may depend on the cell's width.", "r²SCAN": -0.27, "PBEsol": -0.14, "RPBE": -0.22}, {"member": "coincidence interface of Mo(110) with Ti-terminated TiN(111)", "r²SCAN": 0.01, "PBEsol": 0.0, "RPBE": -0.01}, {"member": "coincidence interface of Mo(110) with β-Si3N4(0001)", "r²SCAN": 0.25, "PBEsol": 0.58, "RPBE": 0.21}], "agreement": {"margin": 0.05, "all methods": {"on_each_member's_sign": {"agree": 2, "disagree": 0, "too_close_to_tell": 1}, "on_each_pair's_order": {"agree": 3, "disagree": 0}}, "PBEsol against r²SCAN": {"on_each_member's_sign": {"agree": 2, "disagree": 0, "too_close_to_tell": 1}, "on_each_pair's_order": {"agree": 3, "disagree": 0}, "mean_difference": 0.15, "mean_absolute_difference_as_percent_of_the_mean_size": 88.7, "mean_absolute_difference_in_changes_between_members_as_percent_of_their_mean_size": 65.4}, "RPBE against r²SCAN": {"on_each_member's_sign": {"agree": 2, "disagree": 0, "too_close_to_tell": 1}, "on_each_pair's_order": {"agree": 3, "disagree": 0}, "mean_difference": -0.00333, "mean_absolute_difference_as_percent_of_the_mean_size": 20.8, "mean_absolute_difference_in_changes_between_members_as_percent_of_their_mean_size": 17.3}}}, {"quantity": "activation energy of that mover's dilute flux in the easiest direction less the perfect crystal's, in eV (with the segregation energy counted)", "methods_and_checks": ["r²SCAN forms and saddles in the DFT code, from a learned potential's search, with the other methods as single points on those structures, scaled to their own lattices. They're at 0 K, with one defect in a small periodic cell. Each activation energy counts from the lowest state in its own cell, so an interface that binds the mover can have a higher one than the crystal and still carry more. H, B, C, N and O were made to travel only as interstitials. Guests weren't tried inside the liner or cap. This sort missed its lab check, of activation energies along wires' interfaces. Differences between liners or caps were off by 0.39 eV, or 128% of their measured size. Real liners and caps are often amorphous, and ours are crystals."], "members": [{"member": "coincidence interface of Mo(001) with TiN(001)", "note": "For Au as an interstitial, or on a site beside an interstitial Mo atom, at the interface: at its highest point in either direction the two sides have sheared by 0.4 Å, which one defect couldn't do to a wide interface, so that barrier may depend on the cell's width.", "r²SCAN": -3.0, "PBEsol": -2.74, "RPBE": -2.68}, {"member": "coincidence interface of Mo(110) with Ti-terminated TiN(111)", "r²SCAN": -0.99, "PBEsol": -0.98, "RPBE": -0.95}, {"member": "coincidence interface of Mo(110) with β-Si3N4(0001)", "r²SCAN": -1.46, "PBEsol": -0.95, "RPBE": -1.3}], "agreement": {"margin": 0.05, "all methods": {"on_each_member's_sign": {"agree": 3, "disagree": 0}, "on_each_pair's_order": {"agree": 2, "disagree": 0, "too_close_to_tell": 1}}, "PBEsol against r²SCAN": {"on_each_member's_sign": {"agree": 3, "disagree": 0}, "on_each_pair's_order": {"agree": 2, "disagree": 0, "too_close_to_tell": 1}, "mean_difference": 0.26, "mean_absolute_difference_as_percent_of_the_mean_size": 14.3, "mean_absolute_difference_in_changes_between_members_as_percent_of_their_mean_size": 24.9}, "RPBE against r²SCAN": {"on_each_member's_sign": {"agree": 3, "disagree": 0}, "on_each_pair's_order": {"agree": 3, "disagree": 0}, "mean_difference": 0.173, "mean_absolute_difference_as_percent_of_the_mean_size": 9.5, "mean_absolute_difference_in_changes_between_members_as_percent_of_their_mean_size": 13.9}}}]}